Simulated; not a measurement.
{"reaction": "MoO2F2 + CH3OH → MoO(CH3O)(OH)F2", "what": "Addition in the gas: the H–CH3O bond of CH3OH adds across Mo=O, with CH3O going to Mo.", "about": "One reaction of two uncharged molecules in the gas. The first is a precursor for atomic layer or chemical vapour deposition, a fragment of one or the product of its earlier exchanges, and the other a co-reactant, etchant, by-product or radical that it may meet. Such reactions run where doses overlap, and are only analogues of those on a surface. The reaction was listed by rule, so the same pair may react faster in another way, and its molecules may never have been made. Each is taken as a monomer, though some, such as BH3 and many of Al's, dimerise. Formulas show which atoms are joined, and no multiple bonds.", "method": {"program": "PySCF 2.15.1, in Gaussian basis sets with density fitting. Elements beyond Kr have scalar-relativistic core potentials, and lighter ones no relativity.", "search": "The learned potential OrbMol-v2 searched each molecule's shapes, conformers and spins. It sought the path from random guesses with the bonds half made, and by drawing the free molecules together, and followed each saddle down on both sides. Isomers of one complex are taken to interconvert freely.", "structures": "The lowest few forms of each molecule and the lowest path's saddles were relaxed in ωB97X-D3(BJ), in def2-TZVP with def2-SVP on C and H. So were that path's intermediates, and the reactants' complex and the deepest one where the potential binds them by over 34 kJ/mol, in one whole spin. That functional also gave the harmonic vibrations (by finite differences), the dipoles, the Mayer bond orders and the Hirshfeld charges, whose free atoms are spherical, spin-restricted Hartree–Fock ones.", "energies": "Single points on those structures in def2-TZVPD, with no counterpoise correction. ωB97M-V is the main method, and each molecule has the spin that is lowest in it. Open shells are unrestricted, and so is a singlet saddle, pair's complex or molecule with a partly filled d shell, where ωB97X-D3(BJ) finds that lower. Those states were tested for stability only in that functional, from which the others start. The d⁰ molecules of Cr, Ru and Os were tested too, unless a doubt says otherwise, but are taken as open shells only where all four functionals prefer that by 8 kJ/mol or more, since exact exchange favours it. Other singlet molecules are restricted and untested. r²SCAN has no exact exchange, and usually puts barriers too low. Spin–orbit coupling is left out, but for the levels of free O, OH and halogen atoms, which are from separate first-order PBE0 runs in our DFT code.", "CCSD(T)": "On restricted Hartree–Fock orbitals with a frozen core, in def2-TZVPP, plus MP2's change on going to def2-QZVPP. It isn't extrapolated to a complete basis. Transition metals' outer s and p shells, and the d shells of Ga to Br and In to I, are correlated in these valence bases with no counterpoise correction, which overbinds their saddles and complexes (by up to 26 kJ/mol, or 39%, in a few tests in MP2).", "thermal_terms": "Ideal gases at 1 bar, of rigid rotors with unscaled harmonic vibrations, each in one conformer. The entropy of modes under about 100 cm⁻¹ is damped by Grimme's formula. All the methods share these terms.", "rates": "Transition-state theory from the free reactants over each saddle, with Eckart's tunnelling. That is in series with their meeting, as hard spheres 5 Å across, and with the products' parting, by detailed balance with such a meeting (or for a single product, with its falling apart at kT/h). They're forward rates, in the limit of high pressure, with any complex in a steady state. An error of 10 kJ/mol changes one eightfold at 300 °C. The shared entropies' error can be tenfold too, and isn't in the spread."}, "known_errors": ["Against measurements on small molecules, ωB97M-V missed three of our five marks. Its reaction enthalpies are off by 7 kJ/mol on average (8%) in 27 cases with no transition metal, which passed, and by 20 (24%) in 14 with one, which missed. Its 16 rates of abstraction are off threefold on average, which passed. Its 12 other rates are off twentyfold, and their changes between like cases by 106%, which missed. The worst are its only two of transition metals: Ti(NMe2)4 with NH3 is ten million times too slow, for no known reason, and Fe(CO)4 with H2, which changes spin, 20,000 times too fast. Its 20 activation energies are off by 7 kJ/mol (42%), which missed. In that order CCSD(T), which lacks that Ti case, is off by 6%, 16%, elevenfold, eightfold and 21%. Four more cases have no calculated rate. Nearly all the rates are of silanes and germanes, and none is of Mo, W, Ru, Rh or Ir, nor of an exchange between centres, a silylation, an addition to an oxo or a transfer of O.", "In 47 random cases with a rate, most of them small, a separate search from other random starts gave one over ten times higher in 1 (2%), by 300,000 times, and over ten times lower in 2.", "DFT refines only the potential's lowest saddle for a stage, unless that fails. "], "molecules": {"MoO2F2": {"spin": "singlet", "charges_e": ["Mo +1.10"], "dipole_D": 0.82, "symmetry_number": 2}, "CH3OH": {"spin": "singlet", "reacting_bonds": ["H–O 0.96 Å, order 0.98"], "dipole_D": 1.78, "symmetry_number": 1}, "MoO(CH3O)(OH)F2": {"spin": "singlet", "reacting_bonds": ["Mo–O 1.83 Å, order 1.09", "H–O 0.97 Å, order 0.94"], "charges_e": ["Mo +1.05"], "dipole_D": 3.56, "symmetry_number": 1}}, "the_parted_bond_in_the_product": "H–O 3.43 Å, order 0.00", "reaction_enthalpy_at_298_K_kJ_mol": {"ωB97M-V": -45.4, "PW6B95-D3(BJ)": -46.7, "PBE0-D3(BJ)": -48.7, "r²SCAN-D4": -63.1, "CCSD(T)": -35.2, "range": "27.9 kJ/mol, 58% of their mean size", "signs": "agree"}, "of_which_zero_point_kJ_mol": 4.5, "reaction_entropy_at_298_K_J_mol_K": -154.6, "ωB97M-V_reaction_free_energy_at_1_bar_kJ_mol": {"100 °C": 12.9, "200 °C": 28.9, "300 °C": 44.7, "400 °C": 60.4}, "paths": [{"whole_spin": "singlet", "tries": 192, "path": "The lowest found. A lower one may exist.", "stages": [{"saddle_between": "the reactants' complex and the product, by descents in DFT", "imaginary_mode_cm-1": "1455i", "enthalpy_over_the_free_reactants_at_298_K_kJ_mol": {"ωB97M-V": 45.6, "PW6B95-D3(BJ)": 44.6, "PBE0-D3(BJ)": 38.1, "r²SCAN-D4": 23.0, "CCSD(T)": 49.8, "range": "26.8 kJ/mol, 67% of their mean size", "signs": "agree"}, "of_which_zero_point_kJ_mol": -5.4, "entropy_at_298_K_J_mol_K": -163.9, "parting": ["H–O 1.26 Å, order 0.38"], "forming": ["Mo–O 2.07 Å, order 0.61", "H–O 1.18 Å, order 0.51"], "charge_on_the_first_reactants_atoms_e": -0.03, "structure_Å": "Mo 0.00 0.00 0.00; F 0.12 0.11 1.85; F -1.79 0.43 0.01; O 0.82 1.30 -0.59; O 0.00 -1.24 -1.27; C 1.84 -2.04 1.62; H 2.28 -1.25 2.25; H 1.01 -2.50 2.17; H 2.60 -2.80 1.40; O 1.40 -1.48 0.39; H 0.77 -1.86 -0.63"}], "lowest_complexes_found": [{"what": "the reactants' complex", "enthalpy_over_the_free_reactants_at_298_K_kJ_mol": {"ωB97M-V": -60.8, "PW6B95-D3(BJ)": -56.6, "PBE0-D3(BJ)": -55.4, "r²SCAN-D4": -62.1, "range": "6.7 kJ/mol, 11% of their mean size", "signs": "agree"}, "entropy_at_298_K_J_mol_K": -154.3, "parting": ["H–O 0.97 Å, order 0.94"], "forming": ["Mo–O 2.26 Å, order 0.31", "H–O 3.13 Å, order 0.00"], "charge_on_the_first_reactants_atoms_e": -0.23}]}], "rates": {"°C": [100, 200, 300, 400], "log10_rate_constant_cm3_per_molecule_and_s": {"ωB97M-V": [-20.7, -19.5, -18.7, -18.0], "PW6B95-D3(BJ)": [-20.6, -19.4, -18.6, -17.9], "PBE0-D3(BJ)": [-19.7, -18.7, -18.0, -17.4], "r²SCAN-D4": [-17.7, -17.1, -16.6, -16.3], "CCSD(T)": [-21.3, -20.0, -19.0, -18.3], "range": [3.6, 2.9, 2.4, 2.0]}, "ωB97M-V_log10_chance_per_collision": [-11.4, -10.2, -9.4, -8.8], "ωB97M-V_limited_at_300_°C_by": "a saddle", "ωB97M-V_tunnelling_factor_at_the_highest_saddle": [4.8, 2.5, 1.8, 1.6]}, "doubts": ["A single product has to lose its energy in collisions, so at a reactor's low pressure the rate can be far lower, or the product may fall apart in another way."], "run_times": ["search over shapes, conformers and spins, with the learned potential OrbMol-v2, 3 runs (5 to 11 atoms): 12 to 64 s each on 4 vCPUs (AMD EPYC).", "ωB97X-D3(BJ) relaxations and vibrations, and single points in four functionals, in PySCF, 2 runs (5 to 11 atoms): 117 to 805 s each on 8 vCPUs (AMD EPYC).", "ωB97X-D3(BJ) relaxations and vibrations, and single points in four functionals, in PySCF (6 atoms): 31 s on 4 vCPUs (AMD EPYC).", "search for a reaction's path, with the learned potential OrbMol-v2, 2 runs (11 atoms): 180 to 347 s each on 16 vCPUs (AMD EPYC).", "ωB97X-D3(BJ) saddle search and vibrations, and single points in four functionals, in PySCF (11 atoms): 1,449 s on 8 vCPUs (AMD EPYC).", "ωB97X-D3(BJ) relaxation of a complex, its vibrations, and single points in four functionals, in PySCF (11 atoms): 706 s on 8 vCPUs (AMD EPYC).", "CCSD(T) in a triple-zeta basis, and MP2 in that and a quadruple-zeta one, in PySCF, 2 runs (11 atoms): 1,635 to 1,801 s each on 16 vCPUs (AMD EPYC).", "CCSD(T) in a triple-zeta basis, and MP2 in that and a quadruple-zeta one, in PySCF (5 atoms): 209 s on 8 vCPUs (AMD EPYC).", "CCSD(T) in a triple-zeta basis, and MP2 in that and a quadruple-zeta one, in PySCF (6 atoms): 21 s on 4 vCPUs (AMD EPYC)."]}